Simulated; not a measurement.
{"formula": "MnAt2", "space_group": "P-3m1", "property": "altermagnetism and spin splitting", "method": {"name": "r²SCAN+rVV10", "program": "dft", "known_error": "Its classing of a given order agreed with a second analysis for all 137 antiferromagnets in our tests, so it is as sure as the calculated order and structure."}, "notes": ["These values belong to the calculated collinear order, which may well not be the real one, and another order would have others.", "The values leave out spin–orbit coupling.", "The remaining notes are on the crystal's structure and ground state.", "Nearly all the compounds of At from which the hull is built are copies of like elements' compounds, so a missing competing phase is likelier than usual.", "Spin–orbit coupling, left out unless a result names it, is strong in At. In our r²SCAN tests it raised four astatides' formation energies by 0.2 eV per At atom, lowered KAtF₄'s by as much, and narrowed the astatides' gaps by up to 0.9 eV.", "Without a U, the gap in r²SCAN+rVV10 of a compound with moments on an open d shell can be several times too narrow.", "With spin–orbit coupling a gap in r²SCAN+rVV10 is usually too narrow, so it needn't be nearer the real one than the gap without.", "r²SCAN+rVV10 can choose the wrong magnetic order, or give one to a crystal that really has none."], "values": {"is_altermagnet": false, "largest_spin_moment_within_a_sphere_μB": 4.56}, "structure": {"cell": {"a": 4.228, "c": 7.009}, "sites": [["Mn", "1a", 0, 0, 0], ["At", "2d", "1/3", "2/3", 0.2465]], "relaxed_in": "r²SCAN+rVV10", "starting_structure": "a guess, made by putting other elements into another crystal's structure, with its cell estimated from like compounds, by learned potentials and a fit to DFT's volumes"}, "ground_state": {"method": "r²SCAN+rVV10", "program": "dft", "energy_above_hull_meV_per_atom": 0, "magnetic_order": "antiferromagnetic"}, "notes_on_the_results": {"notes": ["In the calculated order, spins are opposed in 2/3 of the Mn–Mn pairs at 4.23 Å. The real crystal's pattern can be another.", "It isn't an altermagnet, since a translation takes one spin's atoms to the other's, which makes the two spins' bands the same at every k-point. None of the orders that were searched is one."]}}